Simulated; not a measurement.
{"property": "how strain changes a point defect's energies", "host": "SiGe ordered as zinc blende", "formula": "SiGe", "defect": "Pd on a site of Si", "symbol": "Pd_Si", "method": "Plane-wave PAW DFT, in a supercell of 256 sites with one k-point away from Γ, Gaussian smearing of 0.01 eV and no symmetry, at 0 K and without vibrations, dispersion or spin–orbit coupling. Each charge starts from its own lowest site, structure and spin, which a search of many sites, rebonded shapes and random moves had found in r²SCAN and HSE06, without strain. Other low shapes or spins were tried again here, and any that came lower was taken. HSE06 relaxed the atoms to 0.005 eV/Å without strain, and to 0.01 at each strain of the series. DD-r²SCAN and r²SCAN each moved the atoms again, without strain. Each method has its own lattice and elastic constants, and its cutoff's middle is 390 eV in HSE06, 450 eV in DD-r²SCAN and 450 eV in r²SCAN. DD-r²SCAN is a dielectric-dependent global hybrid on r²SCAN, whose 7.7% of exact exchange is the inverse of r²SCAN's optical permittivity. G₀W₀ gives only the slope of the host's gap, on r²SCAN's orbitals and lattice and among 6×6×6 k-points. Each relaxed cell was searched for lower electronic states, with an open shell's net spin held. A strained one starts from the unstrained structure and magnetic order, so another form may come lower under strain. Dipoles come from the stress less the perfect supercell's, averaged over the defect's own symmetry. Charged formation energies have Kumagai and Oba's correction, with r²SCAN's static permittivity and its slope in the strain. Their dipoles take the band edge's own slope, in place of the program's estimated offset.", "known_error": "Against measurements, and as a share of their mean size, HSE06 missed the volumes of 12 dopants in Si, Ge, GaAs and diamond by 20% on average, the pressure shifts of 16 levels in Si, Ge, GaAs and InP by 19%, and the traceless dipoles of 6 defects in Si and diamond by 26%, with every clear sign right. Most of those levels' shifts are largely the band's own. No other host was checked, and so no oxide or nitride.", "definitions": "Strain and stress are positive in tension. The conventional cell's a lies along x and its b in the plane of x and y, and tensors are listed as xx, yy, zz, yz, xz and xy. The elastic dipole is minus the formation energy's slope in the strain, with the atoms' chemical potentials fixed. The relaxation volume is that energy's slope in the pressure, where 1 Å³ is 6.24 meV/GPa. It's the crystal's change of volume at a fixed number of sites. An atom's listed neighbours are only its nearest, and may leave out bonds that are over about a tenth longer. A charged defect's values depend on where its electrons go, and have the Fermi level tied to the valence band's top unless they name the conduction band. Where a strain splits either edge, dipoles and slopes take its mean, while the series takes the highest valence state and the lowest conduction one. Under biaxial strain the crystal is a film on the named plane with a free face, and under uniaxial stress a bar along the named direction with free sides, both by linear elasticity. Slopes are for the printed orientation under each equivalent plane or direction. The series takes at each sign the one that lowers the energy most, as if the defect could turn. Each charge is oriented and turned by itself, so the difference of two charges' printed slopes needn't be a level's.", "notes": ["At the charge 0: The search met a lower arrangement of the same atoms, as another defect or with the host rebuilt, so this one is only metastable.", "At the charge 0: Another spin lay close in the search, so the spin is uncertain.", "At the charge -1: The search's lowest state in HSE06 had three unpaired electrons. A distorted one with a single unpaired electron was chosen by hand instead, as the likelier real state, so it needn't be HSE06's lowest.", "By the search it can also take the charge -2 and +2, at which it wasn't strained.", "At a biaxial strain of -1% in HSE06, the charge +1 may have changed its form, as its energy is 24 meV lower than the stresses account for."], "host_crystal": {"space_group": "F-43m", "a_b_c_Å": {"HSE06": [5.551, 5.551, 5.551], "DD-r²SCAN": [5.539, 5.539, 5.539], "r²SCAN": [5.547, 5.547, 5.547]}, "volume_per_atom_Å3": {"HSE06": 21.38, "DD-r²SCAN": 21.24, "r²SCAN": 21.33}, "bulk_modulus_GPa": {"HSE06": 85, "DD-r²SCAN": 87, "r²SCAN": 84}, "elastic_constants_in_HSE06_GPa": {"C11": 150, "C12": 53, "C44": 76}, "band_gap_eV": {"HSE06": 1.1, "DD-r²SCAN": 1.08, "r²SCAN": 0.77}, "gap_under_pressure_meV_per_GPa": {"HSE06": -17.6, "DD-r²SCAN": -16.5, "r²SCAN": -17.5, "G₀W₀": -11.4}, "dipole_to_add_per_unit_charge_for_the_conduction_band_in_HSE06_eV": [-1.5, -1.5, -1.5, 0.0, 0.0, 0.0]}, "states": [{"charge": 1, "net_spin_μB": 1, "structure_in_HSE06": {"point_group_within_0.04_Å": "mm2", "in_words": "One Pd has 4 Ge at 2.44 to 2.46 Å, and lies on a site of Si, which in the perfect crystal has 4 neighbours at a mean 2.40 Å. The largest moments, in μB, are 0.18 on Pd, 0.16 on Ge and 0.16 on Ge.", "nearest_atoms_Å": ["Pd 0.00 0.00 0.00", "Ge -1.49 1.24 -1.48", "Ge 1.49 1.24 1.48", "Ge 1.38 -1.50 -1.37", "Ge -1.38 -1.50 1.37"]}, "Bader_charges_and_volumes_in_HSE06": "Pd -0.53 e and 24.6 Å³; the perfect host's Ge -0.29 e and 23.2 Å³; the perfect host's Si +0.29 e and 19.6 Å³", "elastic_dipole_eV": {"HSE06": [1.9, -1.6, 1.9, 0.0, 4.6, 0.0], "DD-r²SCAN": [2.0, -1.5, 2.0, 0.0, 4.5, 0.0], "r²SCAN": [2.0, -1.4, 2.0, 0.0, 4.4, 0.0]}, "relaxation_volume_Å3": {"HSE06": 1.4, "DD-r²SCAN": 1.5, "r²SCAN": 1.6}, "relaxation_volume_with_the_Fermi_level_at_the_conduction_band_Å3": {"HSE06": -1.4, "DD-r²SCAN": -1.2, "r²SCAN": -1.2}, "slopes_of_the_formation_energy": {"meV_per_%_of_biaxial_strain": {"(0 0 1), (1 0 0)": {"HSE06": 10, "DD-r²SCAN": 9, "r²SCAN": 8}, "(0 1 0)": {"HSE06": -50, "DD-r²SCAN": -50, "r²SCAN": -49}}, "meV_per_%_of_strain_under_uniaxial_stress": {"[1 1 0], [1 -1 0], [0 1 1], [0 1 -1]": {"HSE06": 5, "DD-r²SCAN": 5, "r²SCAN": 4}, "[1 0 -1]": {"HSE06": 24, "DD-r²SCAN": 23, "r²SCAN": 21}, "[1 0 1]": {"HSE06": -71, "DD-r²SCAN": -71, "r²SCAN": -69}}}}, {"charge": 0, "net_spin_μB": 0, "structure_in_HSE06": {"point_group_within_0.04_Å": "-42m", "in_words": "One Pd has 4 Ge at 2.42 Å, and lies on a site of Si, which in the perfect crystal has 4 neighbours at a mean 2.40 Å.", "nearest_atoms_Å": ["Pd 0.00 0.00 0.00", "Ge -1.31 -1.31 1.55", "Ge 1.32 -1.31 -1.55", "Ge -1.31 1.32 -1.55", "Ge 1.31 1.32 1.54"]}, "Bader_charges_and_volumes_in_HSE06": "Pd -0.56 e and 24.2 Å³", "elastic_dipole_eV": {"HSE06": [-4.4, -4.4, 9.4, 0.0, 0.0, 0.0], "DD-r²SCAN": [-4.2, -4.2, 9.4, 0.0, 0.0, 0.0], "r²SCAN": [-3.9, -3.9, 9.1, 0.0, 0.0, 0.0]}, "relaxation_volume_Å3": {"HSE06": 0.4, "DD-r²SCAN": 0.6, "r²SCAN": 0.8}, "slopes_of_the_formation_energy": {"meV_per_%_of_biaxial_strain": {"(0 0 1)": {"HSE06": 155, "DD-r²SCAN": 150, "r²SCAN": 142}, "(0 1 0), (1 0 0)": {"HSE06": -81, "DD-r²SCAN": -81, "r²SCAN": -79}}, "meV_per_%_of_strain_under_uniaxial_stress": {"[1 1 0], [1 -1 0]": {"HSE06": 75, "DD-r²SCAN": 72, "r²SCAN": 69}, "[1 0 -1], [0 1 1], [0 1 -1], [1 0 1]": {"HSE06": -39, "DD-r²SCAN": -39, "r²SCAN": -38}}}}, {"charge": -1, "net_spin_μB": 1, "structure_in_HSE06": {"point_group_within_0.04_Å": "mm2", "in_words": "One Pd has 4 Ge at 2.38 to 2.43 Å, and lies 0.22 Å from a site of Si, which in the perfect crystal has 4 neighbours at a mean 2.40 Å. The largest moments, in μB, are 0.23 on Pd, 0.14 on Ge and 0.14 on Ge.", "nearest_atoms_Å": ["Pd 0.00 0.00 0.00", "Ge 1.51 -1.03 -1.51", "Ge -1.51 -1.03 1.51", "Ge -1.36 1.48 -1.36", "Ge 1.36 1.48 1.36"]}, "Bader_charges_and_volumes_in_HSE06": "Pd -0.55 e and 23.8 Å³", "elastic_dipole_eV": {"HSE06": [3.9, -6.4, 3.9, 0.0, -5.0, 0.0], "DD-r²SCAN": [4.0, -6.3, 4.0, 0.0, -4.9, 0.0], "r²SCAN": [3.9, -6.1, 3.9, 0.0, -4.8, 0.0]}, "relaxation_volume_Å3": {"HSE06": 0.8, "DD-r²SCAN": 1.0, "r²SCAN": 1.2}, "relaxation_volume_with_the_Fermi_level_at_the_conduction_band_Å3": {"HSE06": 3.6, "DD-r²SCAN": 3.7, "r²SCAN": 4.0}, "slopes_of_the_formation_energy": {"meV_per_%_of_biaxial_strain": {"(0 0 1), (1 0 0)": {"HSE06": 53, "DD-r²SCAN": 51, "r²SCAN": 49}, "(0 1 0)": {"HSE06": -123, "DD-r²SCAN": -124, "r²SCAN": -121}}, "meV_per_%_of_strain_under_uniaxial_stress": {"[1 1 0], [1 -1 0], [0 1 1], [0 1 -1]": {"HSE06": 26, "DD-r²SCAN": 25, "r²SCAN": 24}, "[1 0 -1]": {"HSE06": -111, "DD-r²SCAN": -111, "r²SCAN": -108}, "[1 0 1]": {"HSE06": -7, "DD-r²SCAN": -9, "r²SCAN": -9}}}}], "levels": [{"transition": "(+1/0)", "above_the_valence_band_eV": {"HSE06": 0.24, "DD-r²SCAN": 0.26, "r²SCAN": 0.15}, "growth_of_its_distance_from_the_valence_band_meV_per_GPa": {"HSE06": -7, "DD-r²SCAN": -5, "r²SCAN": -5}, "growth_of_its_distance_from_the_conduction_band_meV_per_GPa": {"HSE06": -11, "DD-r²SCAN": -11, "r²SCAN": -12}}, {"transition": "(0/-1)", "above_the_valence_band_eV": {"HSE06": 0.74, "DD-r²SCAN": 0.71, "r²SCAN": 0.58}, "growth_of_its_distance_from_the_valence_band_meV_per_GPa": {"HSE06": 3, "DD-r²SCAN": 3, "r²SCAN": 2}, "growth_of_its_distance_from_the_conduction_band_meV_per_GPa": {"HSE06": -20, "DD-r²SCAN": -19, "r²SCAN": -20}}], "agreement_of_the_methods": "Each of the defect's volumes and slopes has 3 methods. Of the 21 that aren't close to zero, they agree on every sign, and their range is a median 8% of the largest size. They agree on the order of the charges' volumes. ", "series_in_HSE06": {"hydrostatic_pressure": {"volume_change_%": [-1.5, 0.0, 1.5], "pressure_GPa": [1.32, 0.0, -1.23], "band_gap_eV": [1.074, 1.096, 1.118], "charge_+1": {"change_in_formation_energy_meV": [11, 0, -12], "the_same_at_the_conduction_band_meV": [-11, 0, 10], "mean_distance_from_Pd_to_its_4_nearest_Ge_Å": [2.434, 2.446, 2.457]}, "charge_0": {"change_in_formation_energy_meV": [2, 0, -4], "mean_distance_from_Pd_to_its_4_nearest_Ge_Å": [2.408, 2.418, 2.429]}, "charge_-1": {"change_in_formation_energy_meV": [5, 0, -8], "mean_distance_from_Pd_to_its_4_nearest_Ge_Å": [2.394, 2.404, 2.414]}, "(+1/0)_above_the_valence_band_eV": [0.235, 0.244, 0.252], "(0/-1)_above_the_valence_band_eV": [0.74, 0.737, 0.733]}, "biaxial_strain_on_(0 0 1)_unless_another_is_named": {"strain_%": [-2.0, -1.0, 0.0, 1.0, 2.0], "stress_GPa": [-3.53, -1.71, 0.0, 1.6, 3.09], "volume_change_per_unit_strain": 1.29, "band_gap_eV": [0.855, 0.977, 1.096, 0.923, 0.755], "rise_of_the_valence_top_beyond_its_mean_slope_meV": [99, 47, 0, 88, 174], "what_spin–orbit_coupling_would_add_to_that_rise_meV": [1, 0, 0, -29, -40], "charge_+1": {"plane": ["(0 0 1)", "(0 0 1)", null, "(0 1 0)", "(0 1 0)"], "change_in_formation_energy_meV": [-71, -25, 0, 33, 54], "the_same_at_the_conduction_band_meV": [-312, -144, 0, -140, -287], "mean_distance_from_Pd_to_its_4_nearest_Ge_Å": [2.424, 2.434, 2.446, 2.455, 2.465]}, "charge_0": {"plane": ["(0 0 1)", "(0 0 1)", null, "(0 1 0)", "(0 1 0)"], "change_in_formation_energy_meV": [-357, -167, 0, -84, -171], "mean_distance_from_Pd_to_its_4_nearest_Ge_Å": [2.399, 2.408, 2.418, 2.427, 2.436]}, "charge_-1": {"plane": ["(0 0 1)", "(0 0 1)", null, "(0 1 0)", "(0 1 0)"], "change_in_formation_energy_meV": [-318, -135, 0, -212, -422], "mean_distance_from_Pd_to_its_4_nearest_Ge_Å": [2.385, 2.394, 2.404, 2.412, 2.421]}, "(+1/0)_above_the_valence_band_eV": [-0.043, 0.102, 0.244, 0.127, 0.019], "notes": ["At -2%, (+1/0) lies in the valence band, so the charge +1 isn't stable in the gap there, though the supercell holds it."], "(0/-1)_above_the_valence_band_eV": [0.776, 0.769, 0.737, 0.609, 0.486]}, "uniaxial_stress_along_[1 1 0]_unless_another_is_named": {"strain_%": [-1.0, 0.0, 1.0], "stress_GPa": [-1.62, 0.0, 1.55], "volume_change_per_unit_strain": 0.62, "band_gap_eV": [0.991, 1.096, 1.006], "rise_of_the_valence_top_beyond_its_mean_slope_meV": [71, 0, 42], "what_spin–orbit_coupling_would_add_to_that_rise_meV": [-24, 0, -8], "charge_+1": {"direction": ["[1 0 -1]", null, "[1 0 1]"], "change_in_formation_energy_meV": [43, 0, -30], "the_same_at_the_conduction_band_meV": [-62, 0, -121], "mean_distance_from_Pd_to_its_4_nearest_Ge_Å": [2.441, 2.446, 2.45]}, "charge_0": {"direction": ["[1 1 0]", null, "[1 0 -1]"], "change_in_formation_energy_meV": [-80, 0, -75], "mean_distance_from_Pd_to_its_4_nearest_Ge_Å": [2.413, 2.418, 2.422]}, "charge_-1": {"direction": ["[1 1 0]", null, "[1 0 -1]"], "change_in_formation_energy_meV": [-123, 0, -151], "mean_distance_from_Pd_to_its_4_nearest_Ge_Å": [2.399, 2.404, 2.408]}, "(+1/0)_above_the_valence_band_eV": [0.121, 0.244, 0.199], "(0/-1)_above_the_valence_band_eV": [0.694, 0.737, 0.661]}}, "run_times": ["HSE06 relaxation and search for lower states of the perfect supercell, in the DFT code (256 atoms): 55 s on one H200.", "HSE06 relaxation and search for lower states, in the DFT code, 4 runs (256 atoms): 79 to 166 s each on one H100.", "HSE06 relaxations and searches for lower states under strain of the perfect supercell, in the DFT code, 5 runs (256 atoms): 92 to 180 s each on one H200.", "HSE06 relaxations and searches for lower states under strain of the perfect supercell, in the DFT code (256 atoms): 205 s on one H100.", "HSE06 relaxations and searches for lower states under strain, in the DFT code, 3 runs (256 atoms): 558 to 655 s each on one H100.", "r²SCAN relaxation and search for lower states of the perfect supercell, in the DFT code (256 atoms): 131 s on 32 vCPUs (AMD EPYC).", "r²SCAN relaxation, in the DFT code, 5 runs (256 atoms): 455 to 1,248 s each on 16 vCPUs (AMD EPYC, Intel Xeon).", "HSE06 relaxation, in the DFT code, 2 runs (256 atoms): 27 to 30 s each on one H100.", "DD-r²SCAN relaxation and search for lower states of the perfect supercell, in the DFT code (256 atoms): 74 s on one H200.", "DD-r²SCAN relaxation and search for lower states, in the DFT code, 3 runs (256 atoms): 105 to 126 s each on one H100.", "r²SCAN relaxation and search for lower states, in the DFT code, 3 runs (256 atoms): 357 to 1,154 s each on 32 vCPUs (Intel Xeon)."]}